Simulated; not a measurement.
{"series": "Defects on a site of Si in zircon-type ZrSiO4, at the charge -1", "what_changes": "the guest", "about": "These values are gathered from the members' own records, and the series may have further members that aren't given here. A pair of members is compared in the methods that have both. The methods disagree on it if two put it in opposite orders, each by more than any stated margin, and it's otherwise too close to tell if one is within that margin. Signs are counted likewise. A percentage is null where the mean size is within the margin. Agreement between methods doesn't show that they're right.", "quantities": [{"quantity": "the relaxation volume with the Fermi level tied to the valence band's edge, in Å³", "methods_and_checks": ["Plane-wave PAW DFT, from supercells' stresses, with each method on its own lattice. Against measurements, and as a share of their mean size, HSE06 missed the volumes of 12 dopants in Si, Ge, GaAs and diamond by 20% on average, the pressure shifts of 16 levels in Si, Ge, GaAs and InP by 19%, and the traceless dipoles of 6 defects in Si and diamond by 26%, with every clear sign right. Most of those levels' shifts are largely the band's own. No other host was checked, and so no oxide or nitride."], "members": [{"member": "Al on a site of Si", "HSE06": 5.1, "DD-r²SCAN": 5.0, "r²SCAN": 5.1}, {"member": "P on a site of Si", "HSE06": 5.4, "DD-r²SCAN": 5.0, "r²SCAN": 5.2}, {"member": "a vacancy of Si", "note": "The search had doubts of its own about this state, such as a rearranged host or a poor fit to a point charge.", "HSE06": 4.9, "DD-r²SCAN": 4.1, "r²SCAN": 3.9, "HSEsol": 3.7}], "agreement": {"margin": 0.7, "all methods": {"on_each_member's_sign": {"agree": 3, "disagree": 0}, "on_each_pair's_order": {"agree": 0, "disagree": 0, "too_close_to_tell": 3}}, "DD-r²SCAN against HSE06": {"on_each_member's_sign": {"agree": 3, "disagree": 0}, "on_each_pair's_order": {"agree": 0, "disagree": 0, "too_close_to_tell": 3}, "mean_difference": -0.433, "mean_absolute_difference_as_percent_of_the_mean_size": 8.4, "mean_absolute_difference_in_changes_between_members_as_percent_of_their_mean_size": null}, "r²SCAN against HSE06": {"on_each_member's_sign": {"agree": 3, "disagree": 0}, "on_each_pair's_order": {"agree": 0, "disagree": 0, "too_close_to_tell": 3}, "mean_difference": -0.4, "mean_absolute_difference_as_percent_of_the_mean_size": 7.8, "mean_absolute_difference_in_changes_between_members_as_percent_of_their_mean_size": null}}}]}